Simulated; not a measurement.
{"formula": "FrLuF4", "space_group": "C2/c", "property": "relaxed structure and formation energy", "method": {"name": "r²SCAN", "program": "dft", "known_error": "On oxides and halides in our tests, it missed measured formation enthalpies by 0.07 eV per atom and volumes by 1% on average."}, "notes": ["The values with spin–orbit coupling rest on a further run, with no atom moved. All the others leave it out.", "The hull is built from a list of measured and predicted phases of these elements, in the same method. Most of those were relaxed by a learned potential and then loosely by DFT, which in a few left the potential's cell as it was.", "A label such as F1 counts that element's sites, in the structure's order.", "Our list of phases has no other structure of this formula, so none was compared.", "Nearly all the compounds of Fr from which the hull is built are copies of like elements' compounds, so a missing competing phase is likelier than usual.", "r²SCAN puts Lu's filled 4f levels above fluorine's 2p band, so a fluoride's gap can be too narrow in r²SCAN. In our tests two Lu fluorides' gaps lay 1.2 to 1.3 eV under those with Y in place of Lu, against 0.2 to 0.3 in HSE06.", "Francium has no stable isotope, so this crystal is radioactive.", "The gap of a halide in r²SCAN is typically 25 to 35% too narrow, by our tests.", "With spin–orbit coupling a gap in r²SCAN is usually too narrow, so it needn't be nearer the real one than the gap without."], "structure": {"cell": {"a": 8.771, "b": 12.803, "c": 5.651, "beta": 123.09}, "sites": [["Fr", "4e", 0, 0.1414, 0.25], ["Lu", "4e", 0, 0.5833, 0.25], ["F", "8f", 0.1502, 0.307, 0.6996], ["F", "8f", 0.1643, 0.4636, 0.1865]], "relaxed_in": "r²SCAN", "before_relaxation": {"source": "a guess, made by putting other elements into another crystal's structure, with its cell estimated from like compounds, by learned potentials and a fit to DFT's volumes", "space_group": "C2/c", "cell": {"a": 8.656, "b": 12.679, "c": 5.696, "beta": 125.93}, "sites": [["Fr", "4e", 0, 0.1353, 0.25], ["Lu", "4e", 0, 0.5882, 0.25], ["F", "8f", 0.1496, 0.3003, 0.6929], ["F", "8f", 0.1793, 0.4699, 0.1898]]}}, "values": {"formation_energy_eV_per_atom": -3.828, "energy_above_hull_meV_per_atom": 72, "band_gap_eV": 6.02, "gap_is_direct": false, "least_direct_gap_eV": 6.05, "density_g_per_cm3": 5.92, "volume_Å3_per_atom": 22.15, "magnetic_order": "none", "formation_energy_with_spin_orbit_eV_per_atom": -3.825, "band_gap_with_spin_orbit_eV": 5.46, "least_direct_gap_with_spin_orbit_eV": 5.47, "dimensions_of_bonding": 3, "is_polar": false, "nearest_neighbours_Å": {"Lu–F": 2.05, "Fr–F": 3.0}, "neighbours": {"Fr": "8 F at 3.00 to 3.58 Å", "Lu": "6 F (2 at 2.05, 2 at 2.15 and 2 at 2.26 Å) [LuF₆ octahedron, uneven bonds, angles 73 to 106°]", "F1": "1 Lu at 2.05 Å and 2 Fr at 3.00 and 3.01 Å", "F2": "2 Lu at 2.15 and 2.26 Å (107° apart) and 2 Fr at 3.22 and 3.58 Å"}, "shortest_distances_of_other_pairs_Å": {"Lu–Lu": 3.54}, "lowest_mixture_of_other_formulas": [{"formula": "FrLu3F10", "space_group": "Cmce", "share_of_atoms": 0.583, "formation_energy_eV_per_atom": -4.191, "structure_is_by_analogy": true}, {"formula": "Fr3LuF6", "space_group": "I4/m", "share_of_atoms": 0.417, "formation_energy_eV_per_atom": -3.493, "structure_is_by_analogy": true}], "energy_above_that_mixture_meV_per_atom": 72}, "notes_on_the_results": {"notes": ["DFT reaches this structure both by itself and after a learned potential has taken the relaxation's first steps. No distortion of lower symmetry was looked for, except any that an order of spins or orbitals brings, so the crystal may be unstable against one.", "Through its 6 F, Lu shares edges with 2 Lu. That count leaves out Fr.", "The formation energy is relative to bcc Fr (a calculated form, as the solid has never been made), hcp Lu (ferromagnetic in r²SCAN, unlike the real metal; the moments lower that metal by about 25 meV per Lu atom) and F₂ molecules.", "The relaxed crystal is itself among the listed phases, one built by analogy with a form of LiLuF₄.", "No moments survive from a start with parallel spins.", "The band gap is indirect, from the zone-boundary point k = (0, 1, 0) to Γ. The least direct gap lies at Γ. Here k is in the reciprocal axes of the conventional cell."]}, "run_times": {"relaxation_and_ground_state": ["The learned potential PET-MAD, first guess at the structure, which DFT may not use (12 atoms): 9 s on 4 vCPUs (AMD EPYC).", "r²SCAN single point, 4 runs (12 atoms): from 17 s (24 k-points) to 67 s (36 k-points, spin-polarised) on 4 vCPUs (Intel Xeon), summing to 3.3 min.", "r²SCAN relaxation, 2 runs (12 atoms, 36 k-points): 2.3 min (7 steps) and 3.6 min (11 steps) on 4 vCPUs (Intel Xeon).", "r²SCAN single point with band energies (12 atoms, 36 k-points, bands at 106 k-points): 22 s on 16 vCPUs (Intel Xeon).", "r²SCAN single point with band energies (12 atoms, 36 k-points, bands at 20 k-points): 27 s on 4 vCPUs (Intel Xeon).", "r²SCAN+SOC single point with band energies, 2 runs (12 atoms, 24 k-points): 53 s (bands at 12 k-points) and 8.7 min (with a search for the band edges over many further k-points) on 16 vCPUs (Intel Xeon).", "Together these used 3.3 vCPU-hours."]}}